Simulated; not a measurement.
{"formula": "LiSr2Co2N3", "space_group": "C2/c", "property": "magnetic ground state among collinear orders", "method": {"name": "r²SCAN", "program": "dft", "known_error": "On insulators without a U in our tests, it told rightly whether a magnet has a net moment or is an antiferromagnet in 124 of 135, missed measured ordered moments by 0.4 μB on average, and gave an order to 9 of 22 that really have none. Its competing phases and elements may have used any of our builds. Put on one zero, their energies agreed within 0.13 meV per atom in nine of ten, but about one magnetic run in fifty ended in another state."}, "notes": ["The moments are spins alone, and a site's is that within a sphere whose radius is about 0.4 of its atom's shortest bond.", "A label such as N2 counts that element's sites, in the structure's order."], "caution": "Some of these results are doubtful; see the notes after them.", "values": {"magnetic_order": "antiferromagnetic", "kind_of_order_is_decided_in_this_method": true, "net_moment_μB_per_formula_unit": 0.0, "site_moments_μB": {"Co": [1.5, -1.5], "N2": [0.1, -0.1]}, "list_of_orders": [{"order": "the ground state's order (spins opposed in all of the Co–Co pairs at 2.37 Å, all at 2.55 Å, none at 4.53 Å and all at 5.18 Å)", "energy_meV_per_magnetic_atom": -167}, {"order": "spins opposed in all of the Co–Co pairs at 2.37 Å, all at 2.55 Å, none at 4.53 Å and none at 5.18 Å", "energy_meV_per_magnetic_atom": -164}, {"order": "spins opposed in all of the Co–Co pairs at 2.37 Å, all at 2.55 Å, all at 4.53 Å and half at 5.18 Å", "energy_meV_per_magnetic_atom": -163}, {"order": "spins opposed in all of the Co–Co pairs at 2.37 Å, none at 2.55 Å, all at 4.53 Å and all at 5.18 Å", "energy_meV_per_magnetic_atom": -47}, {"order": "parallel spins", "energy_meV_per_magnetic_atom": 0}]}, "structure": {"cell": {"a": 6.429, "b": 11.218, "c": 6.564, "beta": 93.79}, "sites": [["Li", "4e", 0, 0.1841, 0.25], ["Sr", "8f", 0.2471, 0.0673, 0.9025], ["Co", "8f", 0.1288, 0.2895, 0.6106], ["N", "4e", 0, 0.5931, 0.25], ["N", "8f", 0.1336, 0.1368, 0.5183]], "relaxed_in": "r²SCAN", "starting_structure": "a guess, made by putting other elements into another crystal's structure, and relaxing or resizing it with learned potentials"}, "ground_state": {"method": "r²SCAN", "program": "dft", "energy_above_hull_meV_per_atom": 0}, "notes_on_the_results": {"notes": ["By their coarse meshes of k-points, the list's energies can be several meV off.", "Spins are opposed in all of the Co–Co pairs at 2.37 Å and in all at 2.55 Å. The spins form alternating (1 1 −1) layers, 2.0 to 2.3 Å apart.", "This is the lowest state found from 27 collinear starts. The list's distances and energies, per Co, are from rougher runs with fewer k-points, on one structure close to the final one. With the two compared states relaxed and with the full k-points, this state lies 114 meV per Co below parallel spins. The list leaves out further states, from +2.7 up. In the list, the state at 0 is a metal.", "Without a U, the gap in r²SCAN of a compound with moments on an open d shell can be several times too narrow."]}}